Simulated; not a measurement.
{"material": "Fm-3m KI(100) on R-3m Ge₄As₂Te₇(0001)", "family": "junctions of semiconductors and insulators", "design": {"substrate": "Ge4As2Te7", "film": "KI", "fit": 1}, "method": "One abrupt interface between two stoichiometric slabs in vacuum, at 0 K, with the film strained to the substrate. Indices are on the axes of each space group's standard setting. Each crystal was relaxed beforehand in r²SCAN+rVV10 in VASP. The learned potential PET-MAD ranked its faces and endings, and with D3 chose the arrangement, and but for magnetic metals and some other magnets set the film's thinning and inner displacements and each slab's far face, which DFT holds as they are. r²SCAN+rVV10 in our DFT code (PAW, 480 eV, dipole correction) relaxed up to 6 Å on each side of the interface, and the same atoms of each slab alone, for up to three pairs of endings. The values are those of the pair with the highest work of separation less the cost of its two cuts, which is the potential's less what the bare slabs gain in DFT. Band edges are those of the unstrained bulk crystals in HSE06, plus any spin–orbit shift, lined up by the atoms' potentials in each slab's middle, and followed to the interface along any field there. The spin–orbit shifts of Ge₄As₂Te₇ are HSE06's own, on that build. They're how far the whole zone's edges move, against the mean potential, when the coupling is turned on. The spin–orbit shifts of KI are from r²SCAN in VASP.", "check_against_measurements": {"summary": "The valence offsets were compared with published measurements on 103 pairs, whatever face was measured, and the conduction offsets on 40, many of them derived from measured gaps. They were 0.91 and 0.93 eV off (root mean square). Half of the valence offsets were within 0.38 eV, but 19 missed by over 1 eV, and the worst by 3.9 eV. Sorted afterwards, those with a face that is said to be made neutral by a partly filled plane, or with a warning of a field, did no better than predicting no change, and those with a gap of over 6 eV were about 1.2 eV off. The work and the dipole are unchecked. About a fifth of the library was added after this comparison: most of its magnets, ordered alloys and semimetals, every crystal of over 24 atoms, and those with Pr, Nd or a noble gas.", "properties": {"valence offset": {"bar": "missed, with a mean error in a change of 0.92 eV, against a bar of 0.35 and 1.76 for predicting no change", "least_change_taken_as_resolved": "0.95 eV"}, "conduction offset": {"bar": "missed, with a mean error in a change of 0.70 eV, against a bar of 0.35 and 1.42 for predicting no change", "least_change_taken_as_resolved": "0.95 eV"}}}, "known_limit": "Our DFT code often warns that a k-mesh, which is shifted off Γ, lacks the crystal's symmetry. For 107 bulk crystals with that warning, the HSE06 gaps were within 0.1 eV of VASP's. Its effect on the slabs is untested.", "warnings": ["Nothing tests how far the two crystals would react in time, or whether this interface could be grown. Other faces, endings or oxygen contents can give very different values."], "caution": "Some of these results are doubtful; see the notes after them.", "substrate": {"formula": "Ge4As2Te7", "space_group": "R-3m", "lattice_lengths_A": [4.142, 4.142, 70.963], "face": "(0001)", "cells_in_the_ending": 1, "outer_planes_before_relaxing": "Te, As at 1.5 Å", "on_the_relaxed_bare_face": "each element's outermost atom lies at a depth of 0.0 Å for Te, 1.5 Å for As and 5.0 Å for Ge", "hse06_gap_eV": 0.12, "r2scan_rvv10_gap_without_spin_orbit_coupling_eV": 0.11, "spin_orbit_coupling_included": true, "bare_ionisation_energy_eV": 4.47, "bare_electron_affinity_eV": 4.35}, "film": {"formula": "KI", "space_group": "Fm-3m", "lattice_lengths_A": [7.013, 7.013, 7.013], "face": "(100)", "cells_in_the_ending": 1, "outer_planes_before_relaxing": "KI, KI at 3.5 Å", "on_the_relaxed_bare_face": "each element's outermost atom lies at a depth of 0.0 Å for I and 0.1 Å for K", "note": "The lattice lengths are the unstrained crystal's, and the bare levels the strained film's.", "hse06_gap_eV": 4.71, "r2scan_rvv10_gap_without_spin_orbit_coupling_eV": 4.57, "spin_orbit_coupling_included": true, "bare_ionisation_energy_eV": 5.94, "bare_electron_affinity_eV": 1.23}, "fit": "3 cells of KI(100) on 5 of Ge₄As₂Te₇(0001), with [001] along [10-10], in 74.3 Å² and 101 atoms; the film is strained by +2.3% and −1.6% in the plane and +0.2% along its normal", "values": {"valence_offset_eV": -1.65, "conduction_offset_eV": 2.94, "work_of_separation_J_per_m2": 0.22, "shortest_distance_across_A": 3.86, "interface_dipole_eV": -0.18, "alignment": "straddling (type I), with the lower conduction edge in Ge₄As₂Te₇ and the higher valence edge in Ge₄As₂Te₇"}, "standard_errors": {}, "definitions": {"valence_offset_eV": "The film's valence edge less the substrate's.", "conduction_offset_eV": "The film's conduction edge less the substrate's.", "work_of_separation_J_per_m2": "The energy to part the interface into two relaxed slabs, with the film still strained.", "shortest_distance_across_A": "The shortest distance between an atom of the substrate and one of the film.", "interface_dipole_eV": "How far joining raises the film's levels against the substrate's, from where a common vacuum level puts them."}, "search": ["the learned potential PET-MAD, with D3's dispersion, relaxed 32 placings, and has a work of separation of 0.28 J/m² for this one", "Ge₄As₂Te₇ ends, before relaxing and in one cell of its face, in Te, As at 1.5 Å", "KI ends, before relaxing and in one cell of its face, in KI, KI at 3.5 Å"], "other_endings": [], "bonding": "shortest distance across 3.86 Å (K–Te, the film's atom first); contacts within 1.17 times their covalent radii and 0.7 Å of both atoms' shortest: K–Te 4.0 per nm² at 3.86–3.89 Å", "structure": {"cell_A": [[0.0, 7.175, 0.0], [-10.356, -3.587, 0.0], [0.0, 0.0, 56.0]], "symbols": "Te As Te Ge Te Ge Te Ge Te Ge Te As Te Te As Te Ge Te Ge Te Ge Te Ge Te As Te Te As Te Ge Te Ge Te Ge Te Ge Te As Te Te As Te Ge Te Ge Te Ge Te Ge Te As Te Te As Te Ge Te Ge Te Ge Te Ge Te As Te K I K I K I K I K I K I K I K I K I K I K I K I K I K I K I K I K I K I", "substrate_atoms": 65, "positions_from_the_learned_potential_A": [[-4.14, 0.0, 7.22], [-8.28, 2.39, 8.75], [-6.21, 1.2, 10.59], [-8.28, 0.0, 12.25], [-8.28, 2.39, 14.05], [-6.21, 1.2, 15.76], [-8.28, -0.0, 17.52], [-8.28, 2.39, 19.28], [-6.21, 1.2, 20.99], [-6.21, 3.59, 22.79], [-8.3, 2.38, 24.44], [-6.2, 1.18, 26.32], [-0.01, 7.13, 27.83], [-10.35, -3.59, 7.22], [-4.14, 2.39, 8.75], [-2.07, 1.2, 10.59], [-4.14, 0.0, 12.25], [-4.14, 2.39, 14.05], [-2.07, 1.2, 15.76], [-4.14, -0.0, 17.52], [-4.14, 2.39, 19.28], [-2.07, 1.2, 20.99], [-2.07, 3.59, 22.79], [-4.14, 2.4, 24.49], [-2.09, 1.19, 26.31], [-6.19, 3.61, 27.85], [-2.07, 3.59, 7.22], [-6.21, -1.2, 8.75], [-4.14, 4.78, 10.59], [-6.21, 3.59, 12.25], [-6.21, -1.2, 14.05], [-4.14, 4.78, 15.76], [-6.21, 3.59, 17.52], [-6.21, -1.2, 19.28], [-4.14, 4.78, 20.99], [-4.14, -0.0, 22.79], [-6.24, -1.19, 24.47], [-4.15, 4.74, 26.34], [-8.28, -0.04, 27.83], [-6.21, 3.59, 7.22], [-10.35, -1.2, 8.75], [-8.28, -2.39, 10.59], [-10.36, -3.59, 12.25], [-10.36, -1.2, 14.05], [-8.28, -2.39, 15.76], [0.0, 0.0, 17.52], [-10.36, -1.2, 19.28], [-8.28, -2.39, 20.99], [-8.28, -0.0, 22.79], [-10.35, -1.21, 24.44], [-8.27, -2.34, 26.28], [-2.11, 3.61, 27.85], [-8.28, 0.0, 7.22], [-2.07, 5.98, 8.75], [-10.35, 1.2, 10.59], [-2.07, 3.59, 12.25], [-2.07, 5.98, 14.05], [0.0, 4.78, 15.76], [-2.07, 3.59, 17.52], [-2.07, 5.98, 19.28], [-0.0, 4.78, 20.99], [-0.0, 7.17, 22.79], [-2.06, 5.99, 24.47], [-0.02, 4.84, 26.28], [-4.15, 0.07, 27.84], [-7.52, 1.86, 48.72], [-7.52, -1.73, 48.78], [-7.52, -1.73, 45.28], [-7.52, 1.86, 45.25], [-7.52, 1.85, 41.76], [-7.52, -1.74, 41.76], [-7.52, -1.74, 38.25], [-7.52, 1.85, 38.25], [-7.53, 1.84, 34.76], [-7.53, -1.74, 34.73], [-7.52, -1.75, 31.15], [-7.54, 1.86, 31.33], [-4.07, 5.44, 48.72], [-4.07, 1.86, 48.78], [-4.06, 1.86, 45.28], [-4.07, 5.44, 45.25], [-4.07, 5.44, 41.76], [-4.07, 1.85, 41.76], [-4.07, 1.85, 38.25], [-4.07, 5.44, 38.25], [-4.08, 5.42, 34.77], [-4.08, 1.83, 34.74], [-4.08, 1.84, 31.16], [-4.08, 5.38, 31.37], [-0.62, 1.86, 48.72], [-0.62, 5.45, 48.78], [-0.61, 5.44, 45.28], [-0.61, 1.86, 45.25], [-0.62, 1.85, 41.76], [-0.62, 5.44, 41.76], [-0.62, 5.44, 38.25], [-0.62, 1.85, 38.25], [-0.62, 1.85, 34.75], [-0.62, 5.44, 34.74], [-0.63, 5.43, 31.16], [-0.61, 1.87, 31.33]], "relaxed_positions_A": [[-4.14, 0.0, 7.22], [-8.28, 2.39, 8.75], [-6.21, 1.2, 10.59], [-8.28, 0.0, 12.25], [-8.28, 2.39, 14.05], [-6.21, 1.2, 15.76], [-8.28, 0.0, 17.52], [-8.28, 2.39, 19.28], [-6.21, 1.2, 20.99], [-6.21, 3.59, 22.79], [-8.3, 2.38, 24.46], [-6.2, 1.19, 26.35], [-0.01, 7.14, 27.83], [-10.35, -3.59, 7.22], [-4.14, 2.39, 8.75], [-2.07, 1.2, 10.59], [-4.14, 0.0, 12.25], [-4.14, 2.39, 14.05], [-2.07, 1.2, 15.76], [-4.14, 0.0, 17.52], [-4.14, 2.39, 19.28], [-2.07, 1.2, 20.99], [-2.07, 3.59, 22.79], [-4.14, 2.4, 24.5], [-2.09, 1.2, 26.34], [-6.19, 3.6, 27.85], [-2.07, 3.59, 7.22], [-6.21, -1.2, 8.75], [-4.14, 4.78, 10.59], [-6.21, 3.59, 12.25], [-6.21, -1.2, 14.05], [-4.14, 4.78, 15.76], [-6.21, 3.59, 17.52], [-6.21, -1.2, 19.28], [-4.14, 4.78, 20.99], [-4.14, 0.0, 22.79], [-6.23, -1.19, 24.48], [-4.14, 4.72, 26.36], [-8.27, -0.03, 27.84], [-6.21, 3.59, 7.22], [-10.35, -1.2, 8.75], [-8.28, -2.39, 10.59], [-10.36, -3.59, 12.25], [-10.36, -1.2, 14.05], [-8.28, -2.39, 15.76], [0.0, 0.0, 17.52], [-10.36, -1.2, 19.28], [-8.28, -2.39, 20.99], [-8.28, 0.0, 22.79], [-10.35, -1.21, 24.45], [-8.26, -2.33, 26.29], [-2.09, 3.59, 27.85], [-8.28, 0.0, 7.22], [-2.07, 5.98, 8.75], [-10.35, 1.2, 10.59], [-2.07, 3.59, 12.25], [-2.07, 5.98, 14.05], [0.0, 4.78, 15.76], [-2.07, 3.59, 17.52], [-2.07, 5.98, 19.28], [0.0, 4.78, 20.99], [0.0, 7.17, 22.79], [-2.06, 5.98, 24.48], [-0.02, 4.85, 26.28], [-4.14, 0.03, 27.84], [-7.52, 1.85, 48.74], [-7.52, -1.73, 48.8], [-7.52, -1.73, 45.29], [-7.52, 1.85, 45.27], [-7.53, 1.85, 41.78], [-7.53, -1.74, 41.78], [-7.53, -1.74, 38.26], [-7.53, 1.85, 38.26], [-7.53, 1.85, 34.77], [-7.53, -1.74, 34.76], [-7.52, -1.73, 31.26], [-7.54, 1.87, 31.28], [-4.07, 5.44, 48.74], [-4.07, 1.86, 48.8], [-4.07, 1.85, 45.29], [-4.07, 5.44, 45.27], [-4.07, 5.43, 41.78], [-4.07, 1.85, 41.78], [-4.07, 1.85, 38.26], [-4.07, 5.43, 38.26], [-4.08, 5.42, 34.78], [-4.08, 1.83, 34.76], [-4.08, 1.82, 31.26], [-4.07, 5.37, 31.32], [-0.62, 1.85, 48.74], [-0.62, 5.44, 48.8], [-0.62, 5.44, 45.29], [-0.62, 1.85, 45.27], [-0.62, 1.85, 41.78], [-0.62, 5.43, 41.78], [-0.62, 5.43, 38.26], [-0.62, 1.85, 38.26], [-0.62, 1.85, 34.76], [-0.62, 5.44, 34.76], [-0.63, 5.45, 31.26], [-0.61, 1.88, 31.28]], "largest_force_eV_per_A": 0.011}, "notes_on_the_results": {"warnings": ["Spin–orbit coupling may close or invert Ge₄As₂Te₇'s gap, so its edges may be out by a few tenths of an eV.", "The comparison with measurements had no search of the whole zone, and took every spin–orbit shift from r²SCAN, so it doesn't test how the edges of Ge₄As₂Te₇ are found here."]}, "run_times": ["structure search with the learned potential PET-MAD and D3 (101 atoms): 129 s on 16 vCPUs (AMD EPYC).", "r²SCAN+rVV10 potentials and edges of a bulk crystal in our DFT code, 2 runs (2 to 13 atoms): 4 to 8 s each on 16 vCPUs (AMD EPYC).", "HSE06 band edges of a bulk crystal in our DFT code, 2 runs (2 to 13 atoms): 7 to 43 s each on 16 vCPUs (AMD EPYC).", "r²SCAN+rVV10 relaxation of a slab in our DFT code, 3 runs (36 to 101 atoms): 20 to 333 s each on 16 vCPUs (AMD EPYC).", "r²SCAN+rVV10 single point of a slab in our DFT code, 3 runs (36 to 101 atoms): 14 to 174 s each on 16 vCPUs (AMD EPYC, Intel Xeon).", "HSE06 band edges of Ge₄As₂Te₇, at listed points and over the zone, in our DFT code (13 atoms): 103 s on 16 vCPUs (AMD EPYC).", "HSE06 band edges of Ge₄As₂Te₇ over the zone, without and with spin–orbit coupling, each started from r²SCAN, in our DFT code (13 atoms): 436 s on 16 vCPUs (Intel Xeon).", "HSE06 band edges of KI, at listed points and over the zone, in our DFT code (2 atoms): 12 s on 16 vCPUs (AMD EPYC)."]}